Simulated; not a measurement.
{"subject": "Diffusion of B along the Σ11 (332)[1-10] symmetric tilt boundary of W (bcc)", "series": ["Solutes and the host's own atoms diffusing along the Σ11 (332)[1-10] symmetric tilt boundary of W (bcc), in which the moving element changes", "Diffusion of B along grain boundaries of W (bcc), in which the boundary changes", "Diffusion of B along the Σ11 (332)[1-10] symmetric tilt boundary of metals, in which the host changes"], "method": "Plane-wave PAW r²SCAN, at a cutoff of 330 eV, with no spin–orbit coupling, zero-point energy, tunnelling or entropy. The periodic cell has 152 sites and one defect, 10.4 Å from its images. Its size is fixed, as are the atoms at its second boundary, 13.1 Å away. The perfect crystal's cell has 128 sites, and meshes that are about as dense. A learned potential proposed the defect's forms and the hops between them, some of several atoms at once, within about 4.5 Å of the boundary. An optimiser of ours then relaxed on r²SCAN's forces the forms that might be lowest, and the forms and saddles of the lowest routes, aiming at 0.03 eV/Å, on 4 k-points and with a Gaussian smearing of 0.25 eV. Those runs had no spin. Hops in which atoms pass from site to site in a ring round the cell were left out. Each relaxed hop was traced from end to end, in steps that move no atom by more than about 1 Å, so a short one may have no points but its ends and its top. No frequencies were calculated. Each energy is a single point on 21 k-points, with a search for lower electronic states, extrapolated from a smearing of 0.15 eV. There the program solves a few k-points and interpolates to the rest, and the search's trials take a coarser mesh. The other methods are such single points on r²SCAN's deciding structures, on 21 k-points, scaled to their own volume of W: PBEsol (330 eV, lengths × 0.9952) and RPBE (330 eV, lengths × 1.0091). Lengths, charges and moments are r²SCAN's. A route is a chain of hops that carries B on without end, at least partly along the named direction, and its migration barrier is its highest point over that defect's lowest form. Each activation energy counts from the lowest state in its own cell, so where the boundary binds the mover it can have a higher one than the crystal and still carry more. An activation energy adds the cost of forming that defect from the lowest state of B in the same cell, with the host's atoms taken from or given to the perfect crystal. B was made to travel only as an interstitial.", "known_errors": "In random cases without a gap, a second search, twice as hard and on another potential, changed the easiest direction's value by 0.03 eV on average (2% of the mean value), and by over 0.1 eV in 4 of 32, and the other direction's by 0.02 eV on average (1% of the mean value), and by over 0.1 eV in 3 of 32. In tests, mostly of metals' grain boundaries, a new search in a cell of about twice the area changed the easiest direction's value by 0.15 eV on average (8% of the mean value), and by over 0.1 eV in 7 of 12, and the other direction's by 0.13 eV on average (6% of the mean value), and by over 0.1 eV in 3 of 11. One ordered boundary or interface at 0 K isn't a real one, which is more disordered and has many routes.", "lab_check": "This sort missed its lab check, of activation energies in metals. Differences between guests in one metal were off by 0.41 eV, or 148% of their measured size. Differences between metals' self-diffusion were off by 0.50 eV, or 54% of their measured size. Most guests' measurements are of the triple product, which includes segregation, and were compared with the route's top over the guest in the perfect crystal. The median of three of our higher-energy boundaries stood for a polycrystal. Each was taken in its easiest direction, though a real polycrystal needs the harder ones too.", "clean_boundary": {"method": "r²SCAN", "crystal": "bcc", "sigma": 11, "disorientation_deg": 50.48, "energy_J_m2": 2.578, "excess_volume_A": 0.26, "work_of_separation_J_m2": 5.22, "roomiest_hole_radius_A": 2.06, "roomiest_hole_radius_in_the_bulk_A": 1.77, "repeat_in_coincidence_cells": 1, "found_by": "A search of 6,143 trials on interatomic potentials, ranked by the learned PET-MAD, varied the grains' slide, the boundary's number of atoms and its repeat, at the crystal's composition. r²SCAN relaxed the lowest candidates, and this is the lowest of those that ended soundly, or the simplest that ties with it. Another form lies within 3% of its energy."}, "in_the_perfect_crystal": [{"defect": "B on a site", "searched": {"PET-MAD": {"starts": 5, "forms": 1}, "r²SCAN": {"forms": 1}}, "forms": [{"form": "A", "B": {"neighbours_A": {"W": [2.35, 2.35, 2.35, 2.35, 2.43]}, "next_atom_beyond_those_A": 3.24, "Voronoi_volume_A3": 14.9, "from_the_nearest_W_site_A": 0.78, "Bader_charge_e": -0.78}, "over_the_lowest_form_eV": {"r²SCAN": 0.0}}], "lowest_form_over_the_lowest_state_of_B_here_eV": {"r²SCAN": 0.6, "PBEsol": 0.4, "RPBE": 0.55}}, {"defect": "B as an interstitial", "searched": {"PET-MAD": {"starts": 18, "forms": 1, "paths": 9}, "r²SCAN": {"forms": 1, "paths": 1}}, "forms": [{"form": "A", "B": {"neighbours_A": {"W": [1.97, 1.97, 2.21, 2.21, 2.21, 2.21]}, "next_atom_beyond_those_A": 3.55, "Voronoi_volume_A3": 9.6, "Bader_charge_e": -1.28}, "over_the_lowest_form_eV": {"r²SCAN": 0.0}}], "lowest_form_over_the_lowest_state_of_B_here_eV": {"r²SCAN": 0.0, "PBEsol": 0.0, "RPBE": 0.0}, "main_hops": [{"hop": 1, "between_forms": ["A", "A"], "atoms_that_move_A": [["B", 1.58]], "B_at_the_top": {"neighbours_A": {"W": [2.03, 2.03, 2.03, 2.03]}, "next_atom_beyond_those_A": 2.79, "Voronoi_volume_A3": 10.5, "Bader_charge_e": -0.98}, "top_over_its_two_ends_eV": {"r²SCAN": [1.7, 1.7]}, "top_over_the_lowest_form_eV": {"r²SCAN": 1.7}}], "lowest_route_in_any_direction": {"hops_in_a_repeat": 2, "repeat_A": 3.17, "highest_hop": 1, "migration_barrier_eV": {"r²SCAN": 1.7, "PBEsol": 1.6, "RPBE": 1.57}}}], "at_the_boundary": [{"defect": "B on a site", "searched": {"PET-MAD": {"starts": 22, "forms": 9}, "r²SCAN": {"forms": 2}}, "forms": [{"form": "A", "B": {"height_A": 0.55, "neighbours_A": {"W": [2.36, 2.36, 2.38, 2.4, 2.43, 2.55, 2.78]}, "next_atom_beyond_those_A": 2.96, "Voronoi_volume_A3": 13.7, "from_the_nearest_W_site_A": 0.82, "Bader_charge_e": -0.92}, "over_the_lowest_form_eV": {"r²SCAN": 0.0}}], "lowest_form_over_the_lowest_state_of_B_here_eV": {"r²SCAN": 1.03, "PBEsol": 1.08, "RPBE": 1.07}}, {"defect": "B as an interstitial", "searched": {"PET-MAD": {"starts": 98, "forms": 38, "paths": 959}, "r²SCAN": {"forms": 12, "paths": 8, "further_tops_looked_at": 11}}, "forms": [{"form": "A", "B": {"height_A": 0.67, "neighbours_A": {"W": [2.16, 2.16, 2.21, 2.24, 2.26, 2.27]}, "next_atom_beyond_those_A": 3.2, "Voronoi_volume_A3": 11.3, "Bader_charge_e": -1.13}, "over_the_lowest_form_eV": {"r²SCAN": 0.0}}, {"form": "B", "B": {"height_A": 0.61, "neighbours_A": {"W": [2.12, 2.22, 2.27, 2.27, 2.34, 2.34]}, "next_atom_beyond_those_A": 2.97, "Voronoi_volume_A3": 11.8, "Bader_charge_e": -1.05}, "over_the_lowest_form_eV": {"r²SCAN": 0.05}}, {"form": "C", "B": {"height_A": 0.68, "neighbours_A": {"W": [2.15, 2.18, 2.28, 2.32, 2.41, 2.44]}, "next_atom_beyond_those_A": 2.93, "Voronoi_volume_A3": 12.1, "Bader_charge_e": -0.99}, "host_atoms_well_off_their_sites": 1, "over_the_lowest_form_eV": {"r²SCAN": 0.06}}, {"form": "D", "B": {"height_A": 2.01, "neighbours_A": {"W": [2.1, 2.17, 2.2, 2.2, 2.22, 2.27]}, "next_atom_beyond_those_A": 3.32, "Voronoi_volume_A3": 11.1, "Bader_charge_e": -1.18}, "host_atoms_well_off_their_sites": 1, "over_the_lowest_form_eV": {"r²SCAN": 0.23}}, {"form": "E", "B": {"height_A": 1.99, "neighbours_A": {"W": [2.13, 2.19, 2.19, 2.21, 2.24, 2.25]}, "next_atom_beyond_those_A": 3.31, "Voronoi_volume_A3": 11.2, "Bader_charge_e": -1.17}, "host_atoms_well_off_their_sites": 1, "over_the_lowest_form_eV": {"r²SCAN": 0.29}}, {"form": "F", "B": {"height_A": 2.0, "neighbours_A": {"W": [2.1, 2.17, 2.2, 2.2, 2.22, 2.27]}, "next_atom_beyond_those_A": 3.33, "Voronoi_volume_A3": 11.2, "Bader_charge_e": -1.17}, "host_atoms_well_off_their_sites": 1, "over_the_lowest_form_eV": {"r²SCAN": 0.32}}, {"form": "G", "B": {"height_A": 2.0, "neighbours_A": {"W": [2.1, 2.17, 2.2, 2.21, 2.23, 2.27]}, "next_atom_beyond_those_A": 3.32, "Voronoi_volume_A3": 11.1, "Bader_charge_e": -1.16}, "host_atoms_well_off_their_sites": 1, "over_the_lowest_form_eV": {"r²SCAN": 0.36}}, {"form": "H", "B": {"height_A": 1.12, "neighbours_A": {"W": [1.98, 2.02, 2.15, 2.21, 2.21, 2.24]}, "next_atom_beyond_those_A": 3.32, "Voronoi_volume_A3": 9.8, "Bader_charge_e": -1.25}, "over_the_lowest_form_eV": {"r²SCAN": 2.23}}], "lowest_form_over_the_lowest_state_of_B_here_eV": {"r²SCAN": 0.0, "PBEsol": 0.0, "RPBE": 0.0}, "main_hops": [{"hop": 1, "between_forms": ["G", "D"], "atoms_that_move_A": [["W", 0.61]], "W_at_the_top": {"height_A": 0.37, "neighbours_A": {"W": [2.65, 2.71, 2.76, 2.84, 2.85, 2.91, 3.05, 3.11, 3.18, 3.23, 3.28]}, "next_atom_beyond_those_A": 3.36, "Voronoi_volume_A3": 18.5, "Bader_charge_e": 0.06}, "top": "Its higher end, as no barrier was found between the two.", "top_over_its_two_ends_eV": {"r²SCAN": [0.0, 0.13]}, "top_over_the_lowest_form_eV": {"r²SCAN": 0.36}}, {"hop": 2, "between_forms": ["E", "F"], "atoms_that_move_A": [["B", 1.57]], "B_at_the_top": {"height_A": 2.01, "neighbours_A": {"W": [2.09, 2.15, 2.26]}, "next_atom_beyond_those_A": 2.56, "Voronoi_volume_A3": 12.2, "Bader_charge_e": -0.9}, "top_over_its_two_ends_eV": {"r²SCAN": [0.33, 0.31]}, "top_over_the_lowest_form_eV": {"r²SCAN": 0.62}}, {"hop": 3, "between_forms": ["B", "B"], "atoms_that_move_A": [["B", 3.07]], "B_at_the_top": {"height_A": 0.12, "neighbours_A": {"W": [2.06, 2.08, 2.2, 2.25]}, "next_atom_beyond_those_A": 2.55, "Voronoi_volume_A3": 12.2, "Bader_charge_e": -0.98}, "top_over_its_two_ends_eV": {"r²SCAN": [1.0, 1.0]}, "top_over_the_lowest_form_eV": {"r²SCAN": 1.05}}, {"hop": 4, "between_forms": ["E", "H"], "atoms_that_move_A": [["B", 1.73], ["W", 0.93]], "B_at_the_top": {"height_A": 1.28, "neighbours_A": {"W": [2.01, 2.03, 2.18, 2.26, 2.26, 2.59]}, "next_atom_beyond_those_A": 3.08, "Voronoi_volume_A3": 11.1, "Bader_charge_e": -1.11}, "top_over_its_two_ends_eV": {"r²SCAN": [2.01, 0.08]}, "top_over_the_lowest_form_eV": {"r²SCAN": 2.31}}, {"hop": 5, "between_forms": ["G", "H"], "atoms_that_move_A": [["B", 1.73], ["W", 0.91]], "B_at_the_top": {"height_A": 1.38, "neighbours_A": {"W": [2.03, 2.05, 2.14, 2.14, 2.41]}, "next_atom_beyond_those_A": 2.77, "Voronoi_volume_A3": 11.3, "Bader_charge_e": -1.05}, "top_over_its_two_ends_eV": {"r²SCAN": [2.15, 0.29]}, "top_over_the_lowest_form_eV": {"r²SCAN": 2.51}}], "lowest_route_along_[1-10]": {"hops_in_a_repeat": 5, "repeat_A": {"[1-10]": 4.48, "[11-3]": 0.0}, "highest_hop": 5, "migration_barrier_eV": {"r²SCAN": 2.51, "PBEsol": 2.53, "RPBE": 2.32}}, "lowest_route_along_[11-3]": {"hops_in_a_repeat": 2, "repeat_A": {"[1-10]": 0.0, "[11-3]": 5.26}, "highest_hop": 3, "migration_barrier_eV": {"r²SCAN": 1.05, "PBEsol": 1.05, "RPBE": 1.0}}}], "result": {"in the perfect crystal": {"carried_in_r²SCAN_by": "B as an interstitial", "activation_energy_eV": {"r²SCAN": 1.7, "PBEsol": 1.6, "RPBE": 1.57}}, "along [1-10]": {"carried_in_r²SCAN_by": "B as an interstitial", "activation_energy_eV": {"r²SCAN": 2.51, "PBEsol": 2.53, "RPBE": 2.32}}, "along [11-3]": {"carried_in_r²SCAN_by": "B as an interstitial", "activation_energy_eV": {"r²SCAN": 1.05, "PBEsol": 1.05, "RPBE": 1.0}}, "segregation_energy_eV_negative_if_bound": {"r²SCAN": -2.97, "PBEsol": -2.93, "RPBE": -2.74}, "easiest_top_over_the_lowest_state_in_the_perfect_crystal_eV": {"r²SCAN": -1.92, "PBEsol": -1.88, "RPBE": -1.74}, "easiest_direction_less_the_perfect_crystal_eV": {"r²SCAN": -0.65, "PBEsol": -0.56, "RPBE": -0.57}, "agreement": "The methods agree on the sign. In r²SCAN, PBEsol and RPBE the activation energy is lower along the boundary. They span 0.09 eV, or 14% of the largest.", "with_the_segregation_energy_counted": {"about": "That difference plus the segregation energy is the change in the activation energy of the flux of B, while it's dilute and in equilibrium with the perfect crystal. A strongly bound one soon fills its sites, and then gains less.", "easiest_direction_less_the_perfect_crystal_eV": {"r²SCAN": -3.62, "PBEsol": -3.49, "RPBE": -3.31}, "agreement": "The methods agree on the sign. In r²SCAN, PBEsol and RPBE that flux has a lower activation energy along the boundary. They span 0.31 eV, or 9% of the largest."}, "log10_rates": {"about": "The common logarithm of (kT/h) exp(−E/kT), per second, with that activation energy as E. The prefactor is assumed, and entropies and correlation are left out, so it may be off by a few powers of ten.", "at_100_C": {"easiest direction": {"r²SCAN": -1.3, "PBEsol": -1.3, "RPBE": -0.6, "spread": 0.7}, "perfect crystal": {"r²SCAN": -10.1, "PBEsol": -8.7, "RPBE": -8.3, "spread": 1.8}}, "at_400_C": {"easiest direction": {"r²SCAN": 5.3, "PBEsol": 5.3, "RPBE": 5.7, "spread": 0.4}, "perfect crystal": {"r²SCAN": 0.4, "PBEsol": 1.2, "RPBE": 1.4, "spread": 1.0}}}}, "structures": {"of": "B as an interstitial, at the boundary, relaxed in r²SCAN", "cell_A": [[8.9633, 5.2552, 0.0], [-8.9633, 5.2552, 0.0], [0.0, 0.0, 26.1958]], "boundary_at_z_A": 13.1, "symbols": "W W W W W W W W W W W W W W W W W W W W W W W W W W W W W W W W W W W W W W W W W W W W W W W W W W W W W W W W W W W W W W W W W W W W W W W W W W W W W W W W W W W W W W W W W W W W W W W W W W W W W W W W W W W W W W W W W W W W W W W W W W W W W W W W W W W W W W W W W W W W W W W W W W W W W W W W B", "lowest_form_A": [[-4.38, 6.34, 0.64], [-2.14, 10.18, 1.0], [-4.33, 8.73, 1.9], [-0.15, 6.1, 24.29], [-2.34, 7.55, 25.2], [-0.1, 8.97, 25.56], [0.1, 1.09, 0.64], [2.34, 4.92, 1.0], [0.15, 3.47, 1.9], [4.33, 0.84, 24.29], [2.14, 2.29, 25.2], [4.38, 3.71, 25.56], [0.1, 6.34, 0.64], [2.34, 10.18, 1.0], [0.15, 8.73, 1.9], [4.33, 6.1, 24.29], [2.14, 7.55, 25.2], [4.38, 8.97, 25.56], [4.59, 6.34, 0.64], [6.82, 10.18, 1.0], [4.64, 8.73, 1.9], [8.81, 6.1, 24.29], [6.62, 7.55, 25.2], [8.86, 8.97, 25.56], [-2.1, 7.29, 2.46], [-4.35, 5.85, 3.19], [-2.1, 9.68, 3.82], [-4.34, 8.25, 4.53], [-2.11, 6.81, 5.18], [-4.35, 5.38, 5.86], [-2.11, 9.2, 6.53], [-4.35, 7.77, 7.21], [-2.12, 6.34, 7.88], [-4.36, 10.16, 8.54], [-2.12, 8.73, 9.26], [-4.35, 7.3, 9.87], [-2.13, 5.86, 10.6], [-4.35, 9.69, 11.19], [-2.16, 8.22, 12.07], [-4.41, 6.83, 12.45], [-0.1, 9.42, 13.74], [-2.32, 5.56, 14.08], [-0.13, 7.02, 15.0], [-2.37, 8.46, 15.57], [-0.14, 9.89, 16.31], [-2.38, 6.09, 16.93], [-0.14, 7.51, 17.65], [-2.38, 8.95, 18.31], [-0.14, 10.38, 18.99], [-2.38, 6.56, 19.66], [-0.14, 8.0, 20.34], [-2.38, 9.43, 21.02], [-0.14, 5.61, 21.66], [-2.38, 7.04, 22.38], [-0.14, 8.48, 23.01], [-2.38, 9.91, 23.73], [2.38, 2.03, 2.47], [0.13, 0.6, 3.19], [2.38, 4.42, 3.81], [0.13, 2.99, 4.53], [2.37, 1.56, 5.18], [0.13, 0.12, 5.86], [2.37, 3.95, 6.53], [0.13, 2.51, 7.21], [2.37, 1.08, 7.88], [0.12, 4.9, 8.53], [2.37, 3.48, 9.22], [0.1, 2.03, 9.86], [2.35, 0.59, 10.58], [0.09, 4.42, 11.16], [2.33, 3.0, 11.85], [0.04, 1.5, 12.42], [4.36, 4.16, 13.75], [2.13, 0.33, 14.2], [4.35, 1.77, 15.03], [2.11, 3.21, 15.7], [4.36, 4.65, 16.31], [2.1, 0.81, 16.97], [4.35, 2.26, 17.67], [2.1, 3.7, 18.34], [4.35, 5.13, 18.99], [2.1, 1.3, 19.67], [4.34, 2.74, 20.34], [2.1, 4.18, 21.02], [4.34, 0.36, 21.66], [2.1, 1.79, 22.38], [4.35, 3.22, 23.01], [2.1, 4.66, 23.74], [2.38, 7.29, 2.46], [0.13, 5.85, 3.19], [2.38, 9.67, 3.82], [0.14, 8.25, 4.53], [2.37, 6.81, 5.18], [0.13, 5.38, 5.86], [2.37, 9.2, 6.53], [0.13, 7.77, 7.21], [2.37, 6.34, 7.89], [0.12, 10.15, 8.54], [2.36, 8.72, 9.26], [0.11, 7.29, 9.89], [2.36, 5.86, 10.62], [0.12, 9.65, 11.17], [2.31, 8.23, 12.1], [0.08, 6.78, 12.45], [4.39, 9.43, 13.73], [2.18, 5.64, 14.15], [4.35, 7.03, 15.02], [2.11, 8.46, 15.59], [4.36, 9.9, 16.31], [2.11, 6.09, 16.95], [4.35, 7.52, 17.65], [2.1, 8.94, 18.31], [4.34, 10.38, 18.98], [2.1, 6.56, 19.66], [4.34, 8.0, 20.34], [2.1, 9.43, 21.02], [4.34, 5.61, 21.66], [2.1, 7.04, 22.38], [4.35, 8.48, 23.01], [2.1, 9.91, 23.73], [6.86, 7.29, 2.46], [4.61, 5.85, 3.19], [6.86, 9.67, 3.81], [4.62, 8.25, 4.53], [6.85, 6.81, 5.18], [4.62, 5.38, 5.86], [6.85, 9.2, 6.53], [4.61, 7.77, 7.22], [6.84, 6.33, 7.88], [4.6, 10.15, 8.54], [6.84, 8.73, 9.25], [4.6, 7.3, 9.9], [6.84, 5.86, 10.61], [4.59, 9.69, 11.18], [6.8, 8.24, 12.08], [4.56, 6.82, 12.46], [8.94, 9.39, 13.74], [6.6, 5.56, 14.1], [8.77, 6.98, 15.06], [6.6, 8.48, 15.57], [8.83, 9.91, 16.31], [6.58, 6.08, 16.94], [8.82, 7.51, 17.67], [6.59, 8.95, 18.3], [8.82, 10.39, 18.99], [6.58, 6.56, 19.66], [8.82, 8.0, 20.34], [6.58, 9.43, 21.02], [8.82, 5.61, 21.66], [6.58, 7.04, 22.38], [8.83, 8.48, 23.01], [6.58, 9.91, 23.73], [1.49, 2.46, 13.77]], "top_of_the_easiest_route_A": [[-4.38, 6.34, 0.64], [-2.14, 10.18, 1.0], [-4.33, 8.73, 1.9], [-0.15, 6.1, 24.29], [-2.34, 7.55, 25.2], [-0.1, 8.97, 25.56], [0.1, 1.09, 0.64], [2.34, 4.92, 1.0], [0.15, 3.47, 1.9], [4.33, 0.84, 24.29], [2.14, 2.29, 25.2], [4.38, 3.71, 25.56], [0.1, 6.34, 0.64], [2.34, 10.18, 1.0], [0.15, 8.73, 1.9], [4.33, 6.1, 24.29], [2.14, 7.55, 25.2], [4.38, 8.97, 25.56], [4.59, 6.34, 0.64], [6.82, 10.18, 1.0], [4.64, 8.73, 1.9], [8.81, 6.1, 24.29], [6.62, 7.55, 25.2], [8.86, 8.97, 25.56], [-2.09, 7.3, 2.47], [-4.34, 5.87, 3.19], [-2.09, 9.7, 3.82], [-4.33, 8.28, 4.54], [-2.09, 6.85, 5.18], [-4.33, 5.42, 5.86], [-2.09, 9.25, 6.54], [-4.33, 7.82, 7.22], [-2.09, 6.4, 7.9], [-4.34, 10.22, 8.56], [-2.1, 8.79, 9.26], [-4.33, 7.36, 9.9], [-2.05, 5.94, 10.63], [-4.32, 9.74, 11.22], [-2.14, 8.27, 12.07], [-4.37, 6.85, 12.47], [-0.1, 9.39, 13.72], [-2.37, 5.51, 14.08], [-0.2, 6.95, 15.04], [-2.39, 8.4, 15.58], [-0.15, 9.84, 16.3], [-2.41, 6.01, 16.94], [-0.16, 7.45, 17.65], [-2.39, 8.89, 18.3], [-0.16, 10.33, 18.98], [-2.4, 6.51, 19.66], [-0.16, 7.96, 20.33], [-2.39, 9.4, 21.01], [-0.15, 5.58, 21.66], [-2.39, 7.02, 22.38], [-0.14, 8.46, 23.0], [-2.39, 9.9, 23.73], [2.39, 2.05, 2.47], [0.14, 0.62, 3.19], [2.39, 4.44, 3.82], [0.15, 3.02, 4.54], [2.39, 1.59, 5.18], [0.15, 0.17, 5.86], [2.39, 4.0, 6.54], [0.15, 2.57, 7.22], [2.39, 1.15, 7.88], [0.16, 4.96, 8.56], [2.39, 3.54, 9.26], [0.13, 2.11, 9.89], [2.38, 0.72, 10.58], [0.16, 4.5, 11.21], [2.33, 3.04, 12.06], [0.1, 1.61, 12.47], [4.4, 4.06, 13.76], [2.12, 0.29, 14.1], [4.32, 1.67, 15.04], [2.08, 3.08, 15.62], [4.34, 4.56, 16.33], [2.08, 0.74, 16.94], [4.33, 2.19, 17.66], [2.08, 3.63, 18.31], [4.32, 5.08, 18.98], [2.08, 1.25, 19.66], [4.32, 2.7, 20.34], [2.09, 4.14, 21.02], [4.33, 0.33, 21.66], [2.09, 1.76, 22.38], [4.34, 3.2, 23.01], [2.09, 4.64, 23.73], [2.39, 7.3, 2.47], [0.14, 5.87, 3.19], [2.39, 9.7, 3.82], [0.15, 8.28, 4.54], [2.39, 6.85, 5.18], [0.15, 5.42, 5.86], [2.39, 9.25, 6.53], [0.15, 7.82, 7.22], [2.39, 6.39, 7.9], [0.14, 10.23, 8.54], [2.39, 8.81, 9.21], [0.15, 7.38, 9.9], [2.4, 5.95, 10.63], [0.07, 9.79, 11.18], [2.33, 8.7, 11.9], [0.24, 6.88, 12.5], [4.37, 9.36, 13.73], [2.12, 5.34, 14.26], [4.32, 6.92, 15.03], [2.08, 8.38, 15.52], [4.32, 9.83, 16.3], [2.08, 6.01, 16.95], [4.32, 7.45, 17.64], [2.08, 8.88, 18.29], [4.32, 10.32, 18.98], [2.08, 6.51, 19.66], [4.32, 7.96, 20.33], [2.09, 9.39, 21.01], [4.33, 5.58, 21.66], [2.09, 7.02, 22.38], [4.34, 8.46, 23.0], [2.09, 9.9, 23.73], [6.87, 7.3, 2.47], [4.62, 5.87, 3.19], [6.87, 9.7, 3.82], [4.63, 8.28, 4.54], [6.87, 6.85, 5.18], [4.63, 5.42, 5.86], [6.88, 9.25, 6.54], [4.63, 7.82, 7.21], [6.86, 6.4, 7.89], [4.64, 10.23, 8.54], [6.88, 8.8, 9.26], [4.62, 7.38, 9.88], [6.84, 5.93, 10.6], [4.69, 9.78, 11.19], [6.83, 8.29, 12.05], [4.57, 6.86, 12.44], [8.83, 9.35, 13.74], [6.62, 5.51, 14.08], [8.78, 6.95, 15.03], [6.55, 8.4, 15.57], [8.8, 9.82, 16.32], [6.56, 6.02, 16.93], [8.8, 7.45, 17.66], [6.56, 8.89, 18.3], [8.8, 10.33, 18.98], [6.56, 6.52, 19.66], [8.8, 7.95, 20.34], [6.57, 9.39, 21.01], [8.81, 5.58, 21.66], [6.57, 7.02, 22.38], [8.82, 8.46, 23.01], [6.57, 9.9, 23.73], [2.44, 6.95, 12.98]]}, "run_times": ["search for forms and paths on the learned potential PET-MAD, 14 runs (128 to 153 atoms): 2 to 2,351 s each on 8 vCPUs (AMD EPYC, Intel Xeon).", "search for forms and paths on the learned potential PET-MAD (153 atoms): 5,440 s on 16 vCPUs (AMD EPYC).", "force constants on the learned potential PET-MAD, from which DFT's optimiser starts, 11 runs (152 to 153 atoms): 38 to 205 s each on 8 vCPUs (AMD EPYC, Intel Xeon).", "r²SCAN relaxations of forms, paths and saddles in the DFT code, 14 runs (152 to 153 atoms): 9 to 115 s each on one H100.", "r²SCAN single point, with a search for lower electronic states, in the DFT code, 15 runs (128 to 153 atoms): 28 to 45 s each on one H100.", "PBEsol stresses of the perfect crystal, for its lattice, in the DFT code (1 atoms): 4 s on 16 vCPUs (AMD EPYC).", "PBEsol single point, with a search for lower electronic states, in the DFT code, 6 runs (129 to 153 atoms): 17 to 23 s each on one H100.", "RPBE stresses of the perfect crystal, for its lattice, in the DFT code (1 atoms): 5 s on 16 vCPUs (AMD EPYC).", "RPBE single point, with a search for lower electronic states, in the DFT code, 6 runs (128 to 153 atoms): 14 to 29 s each on one H100.", "r²SCAN single point, with a search for lower electronic states, in the DFT code, 2 runs (128 to 152 atoms): 241 to 797 s each on 16 vCPUs (AMD EPYC).", "PBEsol single point, with a search for lower electronic states, in the DFT code, 2 runs (128 to 152 atoms): 88 to 330 s each on 16 vCPUs (AMD EPYC, AMD EPYC 9R45).", "RPBE single point, with a search for lower electronic states, in the DFT code, 2 runs (128 to 152 atoms): 81 to 673 s each on 16 vCPUs (AMD EPYC, Intel Xeon 6975P-C).", "r²SCAN relaxations of forms, paths and saddles in the DFT code, 3 runs (128 to 129 atoms): 159 to 241 s each on 8 vCPUs (AMD EPYC).", "PBEsol single point, with a search for lower electronic states, in the DFT code, 2 runs (128 to 129 atoms): 14 to 16 s each on one H200.", "r²SCAN single point, with a search for lower electronic states, in the DFT code (129 atoms): 30 s on one H200.", "RPBE single point, with a search for lower electronic states, in the DFT code, 2 runs (129 atoms): 15 to 21 s each on one H200."]}